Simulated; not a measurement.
{"title": "Diffusion of Na through CsCl-type RuSi, as an interstitial", "series": ["Guests in CsCl-type RuSi, between the sites", "Na in silicides, between the sites"], "method": "Plane-wave PAW DFT in our DFT code, in a neutral periodic cell of the ideal crystal, of fixed size, at 0 K, with no zero-point energy or spin–orbit coupling. The learned potential PET-OMat-S 1.0 proposed starting structures, and gives none of the values. r²SCAN relaxed them with quicker settings: a 2×2×2 k-mesh, a smearing of 0.2 eV, coarser grids, larger cores for a host's late metals, and plane waves that fade out around 390 eV. r²SCAN's energies are single points at those structures, on a 6×6×6 mesh (interpolated from a coarser one) with that cutoff at 450 eV and a search for lower electronic and magnetic states, and are extrapolated from a smearing of 0.1 eV to none. PBEsol, RPBE and optB86b-vdW gave single points on the coarse mesh, with spin only where r²SCAN has moments and with those structures stretched to each one's own lattice, and take r²SCAN's correction for the mesh.", "search": "The potential found 13 forms and tried 90 paths between them. r²SCAN then made 31 relaxations, screened the saddles that could matter by single points, and made 22 climbing-image elastic bands, from bent starts. No saddle's vibrations were calculated. The search lets the guest push out a host atom that stays near, but adds no other defect to the ideal crystal. This is diffusion through the perfect lattice, while in a real film grain boundaries are often much faster.", "definitions": "The migration barrier is the highest saddle of the lowest path found on which the guest can travel without end, over the defect's lowest form. The highest saddle over the guest's own element is the solution energy plus the barrier. The guest comes from body-centred cubic Na. A relaxation volume is by how much the defect would swell a free crystal, and directions are on the conventional cell's three axes.", "known_errors": "Interstitials' barriers in compounds haven't been checked against measurements. In tests, a final mesh 1.6 times as dense moved 9 barriers by 0.01 eV on average (0.4% of their size, and 0.03 eV at most), and 21 vacancies' formation energies by 0.03 eV on average (1.4% of their size, and 0.13 eV at most). Cells of twice the size moved 14 barriers by 0.09 eV on average (3.0% of their size, and 0.39 eV at most), and 12 vacancies' formation energies by 0.07 eV on average (2.3% of their size, and 0.29 eV at most). VASP in our DFT code's place moved 7 barriers by 0.01 eV on average (0.3% of their size, and 0.02 eV at most), and 4 vacancies' formation energies by 0.01 eV on average (0.3% of their size, and 0.02 eV at most). The search can miss a lower path or form. Of 53 routes that a test searched again, twice as hard and with other potentials, 4 ended with a saddle or a resting form over 0.1 eV lower, and 2 with one that much higher, by up to 23% of the barrier. ", "host": {"name": "CsCl-type RuSi", "structure": "CsCl type", "space_group": "Pm-3m (221)", "r²SCAN lattice constants, Å": [2.914, 2.914, 2.914], "r²SCAN bulk modulus, GPa": 279, "supercell": "108 sites, at least 12.36 Å from their images", "formation energy, eV per atom": {"r²SCAN": -0.65, "PBEsol": -0.71, "RPBE": -0.6, "optB86b-vdW": -0.59}, "r²SCAN mean Bader charges, e": {"Ru": -0.78, "Si": 0.78}, "r²SCAN chemical potentials, in eV from the pure elements'": {"Si-rich": {"Ru": -1.3, "Si": 0.0}}}, "values": {"migration barrier, eV": {"r²SCAN": 3.23, "PBEsol": 2.84, "RPBE": 2.96, "optB86b-vdW": 2.94}, "solution energy, eV": {"r²SCAN": 7.45, "PBEsol": 7.83, "RPBE": 7.19, "optB86b-vdW": 7.1}, "highest saddle over the guest's own element, eV": {"r²SCAN": 10.69, "PBEsol": 10.67, "RPBE": 10.16, "optB86b-vdW": 10.03}, "directions": "That barrier is for travel in all three dimensions.", "agreement": "r²SCAN, PBEsol, RPBE and optB86b-vdW put the migration barrier from 2.84 to 3.23 eV, a spread of 12% of r²SCAN's value."}, "rates": {"about": "Each is log₁₀ of a rate in s⁻¹, as ν exp(−E/kT) with that functional's energy. ν is 4.8 THz, the frequency in a sine-shaped well of the limiting hop's r²SCAN height, length and mass. That leaves out the entropy and the number of equivalent hops, which can add two or more decades, and an error of 0.1 eV is 0.75 decades at 400 °C.", "one interstitial's passages over the highest saddle": {"100 °C": {"r²SCAN": -31.0, "PBEsol": -25.6, "RPBE": -27.3, "optB86b-vdW": -27.0}, "400 °C": {"r²SCAN": -11.5, "PBEsol": -8.5, "RPBE": -9.5, "optB86b-vdW": -9.3}, "800 °C": {"r²SCAN": -2.5, "PBEsol": -0.6, "RPBE": -1.2, "optB86b-vdW": -1.1}}}, "the lowest form, in r²SCAN": {"form": "The guest is on a site of Si, 0.09 Å from its centre. An atom of Si (2.7 Å from the guest) lies off the sites, 2.13 Å from an atom of Si.", "guest's nearest atoms' distances, Å": {"Ru": [2.64, 2.65, 2.67, 2.67, 2.68, 2.68, 2.75, 2.75], "Si": [2.72, 2.74, 2.91, 2.92, 2.95, 2.95, 2.97]}, "guest's moment, μB": 0.0, "relaxation volume, Å³": 26.9, "atoms around the guest (x y z from it, Å)": "Ru 1.57 -1.58 -1.42; Ru 1.57 1.58 -1.43; Ru 1.53 -1.51 1.58; Ru 1.53 1.51 1.58; Ru -1.49 -1.53 1.61; Ru -1.49 1.53 1.61; Si -1.43 0.00 -2.31; Si -2.74 0.00 -0.03; Ru -1.49 -1.92 -1.28; Ru -1.49 1.92 -1.28; Si 2.91 0.00 0.09; Si 0.00 0.00 2.92; Si 0.08 -2.94 0.14; Si 0.08 2.94 0.14; Si 0.61 0.00 -2.91"}, "the highest saddle, in r²SCAN": {"on a hop in which": "the guest moves 2.61 Å, an atom of Si moves 2.3 Å, an atom of Si moves 2.3 Å, an atom of Si moves 1.5 Å and an atom of Si moves 1.5 Å", "guest's nearest atoms' distances, Å": {"Si": [2.27, 2.27], "Ru": [2.33, 2.34, 2.34, 2.35]}, "guest's Bader charge, e": 0.66, "guest's Bader volume, Å³": 5.5, "guest's moment, μB": 0.0, "relaxation volume, Å³": 28.2, "atoms around the guest (x y z from it, Å)": "Si 0.01 2.27 -0.01; Si 0.01 -2.27 -0.01; Ru -1.65 0.00 1.65; Ru -1.65 0.00 -1.66; Ru 1.67 0.00 1.64; Ru 1.67 0.00 -1.65; Si 0.01 -1.40 2.91; Si 0.01 1.40 2.91; Si -2.91 1.40 -0.01; Si -2.91 -1.40 -0.01; Si 0.01 -1.40 -2.92; Si 0.01 1.40 -2.92; Si 2.93 -1.40 -0.01; Si 2.93 1.40 -0.01"}, "path": {"about": "Energies here are r²SCAN's with the quicker settings, over form A, which is the lowest with the final ones. These hops can be repeated without end, and each round advances the guest by 2.06 Å along [1 0 -1] on average.", "forms": {"A": {"energy, eV": 0.0, "form": "The guest is on a site of Si, 0.09 Å from its centre. An atom of Si (2.7 Å from the guest) lies off the sites, 2.13 Å from an atom of Si."}, "B": {"energy, eV": 0.06, "form": "The guest is on a site of Si, 0.02 Å from its centre. An atom of Si (3.7 Å from the guest) lies off the sites, 2.13 Å from an atom of Si."}, "C": {"energy, eV": 0.12, "form": "The guest is on a site of Si, 0.15 Å from its centre. An atom of Si (4.5 Å from the guest) lies off the sites, 2.12 Å from an atom of Si."}}, "hops": [{"from": "A", "to": "A", "in which": "an atom of Si moves 1.34 Å", "top, eV": 0.41}, {"from": "A", "to": "B", "in which": "an atom of Si moves 1.04 Å", "top, eV": 0.3}, {"from": "B", "to": "C", "in which": "an atom of Si moves 1.23 Å", "top, eV": 0.52}, {"from": "C", "to": "C", "in which": "the guest moves 2.61 Å, an atom of Si moves 2.3 Å, an atom of Si moves 2.3 Å, an atom of Si moves 1.5 Å and an atom of Si moves 1.5 Å", "top, eV": 2.94}, {"from": "C", "to": "B", "in which": "an atom of Si moves 1.23 Å", "top, eV": 0.52}, {"from": "B", "to": "A", "in which": "an atom of Si moves 1.04 Å", "top, eV": 0.3}, {"from": "A", "to": "A", "in which": "an atom of Si moves 1.05 Å and an atom of Si moves 1.05 Å", "top, eV": 0.22}]}, "run_times": ["r²SCAN relaxation of the perfect supercell, in our DFT code (108 atoms): 90 s on 16 vCPUs (Intel Xeon).", "r²SCAN single points at the full cutoff, on the fine mesh with a search for lower electronic states, and on the coarse mesh, in our DFT code, 4 runs (108 to 109 atoms): 39 to 43 s each on one H100.", "single points in PBEsol, RPBE, optB86b-vdW, in our DFT code, 2 runs (108 to 109 atoms): 11 to 17 s each on one H100.", "relaxations of a reference crystal or molecule in each functional, in our DFT code, 8 runs (2 to 8 atoms): 6 to 15 s each on 8 vCPUs (AMD EPYC).", "a search for forms and paths with the learned potential PET-OMat-S 1.0, which only proposes structures (109 atoms): 2,533 s on 8 vCPUs (Intel Xeon).", "a stretch of the search for the lowest path, which is many r²SCAN relaxations and elastic bands, in our DFT code (109 atoms): 431 s on one H100."]}